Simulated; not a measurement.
{"material": "P-4m2 CdZnTe₂(100) [zincblende (110)] on P-31m BaSb₂O₆(10-11)", "family": "junctions of semiconductors and insulators", "design": {"substrate": "BaSb2O6", "film": "CdZnTe2", "fit": 1}, "method": "One abrupt interface between two stoichiometric slabs in vacuum, at 0 K, with the film strained to the substrate. Indices are on the axes of each space group's standard setting. Each crystal was relaxed beforehand in r²SCAN+rVV10 in VASP. The learned potential PET-MAD ranked its faces and endings, and with D3 chose the arrangement, and but for magnetic metals and some other magnets set the film's thinning and inner displacements and each slab's far face, which DFT holds as they are. r²SCAN+rVV10 in our DFT code (PAW, 480 eV, dipole correction) relaxed up to 6 Å on each side of the interface, and the same atoms of each slab alone, for up to three pairs of endings. The values are those of the pair with the highest work of separation less the cost of its two cuts, which is the potential's less what the bare slabs gain in DFT. Band edges are those of the unstrained bulk crystals in HSE06, plus any spin–orbit shift from r²SCAN in VASP, lined up by the atoms' potentials in each slab's middle, and followed to the interface along any field there.", "check_against_measurements": {"summary": "The valence offsets were compared with published measurements on 103 pairs, whatever face was measured, and the conduction offsets on 40, many of them derived from measured gaps. They were 0.91 and 0.93 eV off (root mean square). Half of the valence offsets were within 0.38 eV, but 19 missed by over 1 eV, and the worst by 3.9 eV. Sorted afterwards, those with a face that is said to be made neutral by a partly filled plane, or with a warning of a field, did no better than predicting no change, and those with a gap of over 6 eV were about 1.2 eV off. The work and the dipole are unchecked. About a fifth of the library was added after this comparison: most of its magnets, ordered alloys and semimetals, every crystal of over 24 atoms, and those with Pr, Nd or a noble gas.", "properties": {"valence offset": {"bar": "missed, with a mean error in a change of 0.92 eV, against a bar of 0.35 and 1.76 for predicting no change", "least_change_taken_as_resolved": "0.95 eV"}, "conduction offset": {"bar": "missed, with a mean error in a change of 0.70 eV, against a bar of 0.35 and 1.42 for predicting no change", "least_change_taken_as_resolved": "0.95 eV"}}}, "warnings": ["Under this face, CdZnTe₂'s ordered cell has planes with unlike shares of Cd and Zn, where a random alloy's are alike. So its bare levels and the values belong to this ordering and ending, and needn't be the alloy's.", "CdZnTe₂ is a small ordered cell, which stands for a crystal whose mixed atoms are usually disordered. Its gap and band edges may differ from a random one's by a few tenths of an eV.", "Nothing tests how far the two crystals would react in time, or whether this interface could be grown. Other faces, endings or oxygen contents can give very different values."], "caution": "Some of these results are doubtful; see the notes after them.", "substrate": {"formula": "BaSb2O6", "space_group": "P-31m", "lattice_lengths_A": [5.313, 5.313, 5.758], "face": "(10-11)", "cells_in_the_ending": 1, "outer_planes_before_relaxing": "O₂, Sb at 0.5 Å, BaO at 1.0 Å, O at 1.4 Å", "on_the_relaxed_bare_face": "each element's outermost atom lies at a depth of 0.0 Å for O, 0.7 Å for Sb and 1.0 Å for Ba", "hse06_gap_eV": 4.87, "r2scan_rvv10_gap_without_spin_orbit_coupling_eV": 3.77, "spin_orbit_coupling_included": true, "bare_ionisation_energy_eV": 8.55, "bare_electron_affinity_eV": 3.69}, "film": {"formula": "CdZnTe2", "space_group": "P-4m2", "lattice_lengths_A": [4.431, 4.431, 6.381], "face": "(100)", "cells_in_the_ending": 1, "outer_planes_before_relaxing": "CdTe, ZnTe at 2.2 Å", "on_the_relaxed_bare_face": "each element's outermost atom lies at a depth of 0.0 Å for Te, 0.7 Å for Cd and 2.2 Å for Zn", "note": "The lattice lengths are the unstrained crystal's, and the bare levels the strained film's.", "hse06_gap_eV": 1.53, "r2scan_rvv10_gap_without_spin_orbit_coupling_eV": 1.36, "spin_orbit_coupling_included": true, "bare_ionisation_energy_eV": 5.32, "bare_electron_affinity_eV": 3.79}, "fit": "4 cells of CdZnTe₂(100) on 3 of BaSb₂O₆(10-11), with [011] along [2-1-1-3], in 117.5 Å² and 242 atoms; the film is strained by +3.0% and +0.8% in the plane and −1.2% along its normal", "values": {"valence_offset_eV": 3.36, "conduction_offset_eV": 0.03, "work_of_separation_J_per_m2": 0.39, "shortest_distance_across_A": 2.26, "interface_dipole_eV": 0.13, "alignment": "between types I and II, as the two conduction edges are nearly level"}, "standard_errors": {"valence_offset_eV": 0.13, "conduction_offset_eV": 0.13, "interface_dipole_eV": 0.08, "shortest_distance_across_A": 0.15}, "definitions": {"valence_offset_eV": "The film's valence edge less the substrate's.", "conduction_offset_eV": "The film's conduction edge less the substrate's.", "work_of_separation_J_per_m2": "The energy to part the interface into two relaxed slabs, with the film still strained.", "shortest_distance_across_A": "The shortest distance between an atom of the substrate and one of the film.", "interface_dipole_eV": "How far joining raises the film's levels against the substrate's, from where a common vacuum level puts them.", "standard_errors": "Rough allowances for tied endings, a field in a slab, charge in r²SCAN's bands or a semimetal's gap on the k-mesh. They aren't statistical, and leave out the method's own error."}, "search": ["the learned potential PET-MAD, with D3's dispersion, relaxed 32 placings of 2 pairs of endings, and has a work of separation of 0.39 J/m² for this one", "BaSb₂O₆ ends, before relaxing and in one cell of its face, in O₂, Sb at 0.5 Å, BaO at 1.0 Å, O at 1.4 Å", "CdZnTe₂ ends, before relaxing and in one cell of its face, in CdTe, ZnTe at 2.2 Å", "CdZnTe₂'s indices are on its ordered cell's axes, and its (100) is the (110) face of its parent zincblende"], "other_endings": ["in the same DFT with CdZnTe₂ ending in ZnTe, CdTe at 2.2 Å, which ranks 0.00 J/m² behind: valence offset +3.10 eV, conduction offset −0.24 eV, dipole −0.02 eV and work of separation 0.39 J/m², with a bare ionisation energy of 5.44 eV for CdZnTe₂ and Zn–O nearest across (its joined cell's furthest atom, of Zn, moved 0.97 Å)", "another pair of endings ties with the first, in this ranking or in the potential's alone, so its values could have come first"], "bonding": "shortest distance across 2.26 Å (Cd–O, the film's atom first); contacts within 1.17 times their covalent radii and 0.7 Å of both atoms' shortest: Cd–O 2.6 per nm² at 2.26–2.28 Å, Te–Sb 0.9 per nm² at 2.90 Å, Te–Ba 0.9 per nm² at 3.55 Å, Cd–Ba 0.9 per nm² at 4.16 Å", "structure": {"cell_A": [[2.657, 7.371, 0.0], [-13.284, 7.371, 0.0], [0.0, 0.0, 56.0]], "symbols": "O O Sb O Ba O Sb O O O O Sb O Ba O Sb O O O O Sb O Ba O Sb O O O O Sb O Ba O Sb O O O O Sb O Ba O Sb O O O O Sb O Ba O Sb O O O O Sb O Ba O Sb O O O O Sb O Ba O Sb O O O O Sb O Ba O Sb O O O O Sb O Ba O Sb O O O O Sb O Ba O Sb O O O O Sb O Ba O Sb O O O O Sb O Ba O Sb O O O O Sb O Ba O Sb O O O O Sb O Ba O Sb O O O O Sb O Ba O Sb O O O O Sb O Ba O Sb O O O O Sb O Ba O Sb O O Zn Te Cd Te Zn Te Cd Te Zn Te Cd Te Zn Te Cd Te Zn Te Cd Te Zn Te Cd Te Zn Te Cd Te Zn Te Cd Te Zn Te Cd Te Zn Te Cd Te Zn Te Cd Te Zn Te Cd Te Zn Te Cd Te Zn Te Cd Te Zn Te Cd Te Zn Te Cd Te Zn Te Cd Te Zn Te Cd Te Zn Te Cd Te Zn Te Cd Te", "substrate_atoms": 162, "positions_from_the_learned_potential_A": [[-6.38, 11.77, 6.94], [-7.58, 9.02, 6.9], [-7.93, 10.71, 7.62], [-8.96, 12.43, 7.65], [-5.44, 7.72, 7.94], [-4.34, 10.11, 8.45], [-7.97, 4.48, 8.6], [-8.58, 6.35, 9.06], [-6.91, 10.83, 9.29], [-6.32, 7.47, 10.45], [-7.32, 4.65, 10.49], [-7.97, 6.46, 10.97], [-3.67, 8.14, 11.31], [-8.01, 10.63, 11.65], [-9.61, 5.73, 11.87], [-5.31, 7.42, 12.19], [-5.93, 9.25, 12.69], [-9.61, 13.77, 12.71], [-8.99, 10.35, 14.07], [-4.7, 7.5, 14.09], [-5.31, 9.33, 14.59], [-6.33, 11.02, 14.9], [-7.97, 6.12, 15.19], [-6.95, 8.6, 15.47], [-7.97, 10.29, 15.78], [-8.58, 12.12, 16.28], [-4.29, 9.27, 16.3], [-8.99, 5.85, 17.66], [-7.36, 10.37, 17.68], [-7.97, 12.2, 18.18], [-11.65, 6.52, 18.5], [-5.31, 9.0, 18.78], [-6.95, 4.1, 19.06], [-7.97, 5.79, 19.38], [-3.27, 7.62, 19.88], [-6.95, 12.14, 19.9], [-6.33, 8.73, 21.26], [-10.01, 13.24, 21.28], [-7.97, 7.71, 21.78], [-3.67, 9.39, 22.04], [-7.91, 11.84, 22.32], [-9.61, 6.96, 22.65], [-5.29, 8.67, 22.96], [-5.82, 10.53, 23.41], [-6.94, 7.68, 23.51], [-9.05, 11.68, 24.75], [-4.55, 8.82, 24.83], [-5.17, 10.66, 25.3], [-6.35, 12.3, 25.42], [-7.95, 7.34, 25.92], [-6.84, 9.86, 26.12], [-7.91, 11.47, 26.31], [-7.97, 12.61, 27.79], [-4.36, 10.75, 27.08], [-11.69, 11.77, 6.94], [0.39, 1.65, 6.9], [0.04, 3.34, 7.62], [-0.99, 5.06, 7.65], [-10.75, 7.72, 7.94], [-9.65, 10.11, 8.45], [-10.63, 11.86, 8.6], [2.05, 6.35, 9.06], [1.06, 3.46, 9.29], [-11.63, 7.47, 10.45], [-9.98, 12.02, 10.49], [-10.63, 13.83, 10.97], [-8.99, 8.14, 11.31], [-0.04, 3.26, 11.65], [1.02, 5.73, 11.87], [-10.63, 7.42, 12.19], [-11.24, 9.25, 12.69], [-1.64, 6.39, 12.71], [-1.02, 2.98, 14.07], [-10.01, 7.5, 14.09], [-10.63, 9.33, 14.59], [-11.65, 11.02, 14.9], [-10.63, 13.5, 15.19], [-12.26, 8.6, 15.47], [0.0, 2.92, 15.78], [-0.61, 4.75, 16.28], [-9.61, 9.27, 16.3], [1.64, 5.85, 17.66], [0.61, 3.0, 17.68], [-0.0, 4.83, 18.18], [-1.02, 6.52, 18.5], [-10.63, 9.0, 18.78], [-9.61, 11.47, 19.06], [-10.63, 13.16, 19.38], [-8.58, 7.62, 19.88], [1.02, 4.77, 19.9], [-11.65, 8.73, 21.26], [-2.04, 5.87, 21.28], [-0.0, 0.33, 21.78], [-9.0, 9.39, 22.11], [0.01, 4.52, 22.36], [1.03, 7.02, 22.75], [-10.63, 8.64, 22.96], [-11.27, 10.46, 23.47], [-12.29, 7.65, 23.51], [-1.04, 4.18, 24.84], [-10.06, 8.69, 24.86], [-10.64, 10.53, 25.35], [1.72, 4.9, 25.59], [2.44, 7.39, 25.88], [-12.33, 9.92, 26.26], [0.02, 4.32, 26.51], [-0.36, 6.09, 26.96], [-9.47, 10.37, 26.92], [-3.72, 4.4, 6.94], [-2.27, 9.02, 6.9], [-5.27, 3.34, 7.62], [-6.31, 5.06, 7.65], [-0.12, 7.72, 7.94], [-1.68, 2.74, 8.45], [-2.66, 4.48, 8.6], [-3.27, 6.35, 9.06], [-4.26, 3.46, 9.29], [-1.01, 7.47, 10.45], [-2.01, 4.65, 10.49], [-2.66, 6.46, 10.97], [-1.01, 0.77, 11.31], [-5.36, 3.26, 11.65], [-4.29, 5.73, 11.87], [0.0, 7.42, 12.19], [-3.27, 1.88, 12.69], [-6.95, 6.39, 12.71], [-3.68, 10.35, 14.07], [0.61, 7.5, 14.09], [-2.66, 1.96, 14.59], [-3.68, 3.65, 14.9], [-2.66, 6.12, 15.19], [-1.64, 8.6, 15.47], [-2.66, 10.29, 15.78], [-5.93, 4.75, 16.28], [-1.64, 1.9, 16.3], [-3.68, 5.85, 17.66], [-4.7, 3.0, 17.68], [-5.31, 4.83, 18.18], [-6.33, 6.52, 18.5], [-2.66, 1.63, 18.78], [-1.64, 4.1, 19.06], [-2.66, 5.79, 19.38], [2.04, 7.62, 19.88], [-4.29, 4.77, 19.9], [-1.02, 8.73, 21.26], [-7.36, 5.87, 21.28], [-2.66, 7.71, 21.78], [-1.02, 2.04, 22.12], [-5.34, 4.5, 22.34], [-4.29, 6.97, 22.65], [-0.02, 8.72, 23.0], [-3.32, 3.17, 23.53], [-1.64, 7.67, 23.52], [-6.24, 4.42, 24.88], [-2.14, 1.44, 24.97], [-2.72, 3.31, 25.45], [-3.61, 5.05, 25.86], [-2.48, 7.47, 26.04], [-4.36, 2.68, 26.36], [-5.37, 4.46, 26.7], [-5.79, 6.33, 27.03], [-1.61, 3.33, 27.2], [0.75, 3.34, 48.34], [-12.1, 8.22, 49.1], [2.48, 7.32, 46.8], [-10.88, 11.85, 46.66], [1.11, 3.59, 44.53], [-12.02, 8.27, 44.53], [2.42, 7.28, 42.34], [-10.92, 11.82, 42.34], [1.11, 3.59, 40.15], [-12.02, 8.27, 40.15], [2.42, 7.28, 37.96], [-10.92, 11.82, 37.96], [1.11, 3.59, 35.78], [-12.02, 8.27, 35.78], [2.41, 7.27, 33.62], [-10.86, 11.8, 33.63], [1.05, 3.57, 31.54], [-12.0, 8.25, 31.44], [1.93, 7.0, 30.02], [-11.34, 11.75, 29.23], [-1.9, 7.03, 48.34], [-1.47, 4.54, 49.1], [-2.84, 3.63, 46.8], [-0.25, 8.17, 46.66], [-1.54, 7.27, 44.53], [-1.4, 4.59, 44.53], [-2.89, 3.6, 42.34], [-0.29, 8.13, 42.34], [-1.54, 7.27, 40.15], [-1.4, 4.59, 40.15], [-2.89, 3.6, 37.96], [-0.29, 8.13, 37.96], [-1.54, 7.27, 35.78], [-1.4, 4.59, 35.78], [-2.96, 3.61, 33.6], [-0.3, 8.15, 33.62], [-1.59, 7.38, 31.43], [-1.36, 4.66, 31.54], [-2.41, 3.4, 29.32], [-0.43, 8.12, 29.23], [-4.56, 10.72, 48.34], [-4.13, 8.22, 49.1], [-5.49, 7.32, 46.8], [-5.56, 4.48, 46.66], [-4.2, 10.96, 44.53], [-4.05, 8.27, 44.53], [-5.55, 7.28, 42.34], [-5.61, 4.44, 42.34], [-4.2, 10.96, 40.15], [-4.05, 8.27, 40.15], [-5.55, 7.28, 37.96], [-5.61, 4.44, 37.96], [-4.2, 10.96, 35.78], [-4.05, 8.27, 35.78], [-5.52, 7.31, 33.52], [-5.66, 4.45, 33.57], [-4.2, 10.84, 31.36], [-4.12, 8.22, 31.24], [-5.86, 7.06, 29.18], [-5.07, 4.41, 29.59], [-9.87, 7.03, 48.34], [-6.79, 11.91, 49.1], [-8.15, 11.0, 46.8], [-8.22, 8.17, 46.66], [-9.51, 7.27, 44.53], [-6.71, 11.96, 44.53], [-8.2, 10.97, 42.34], [-8.26, 8.13, 42.34], [-9.51, 7.27, 40.15], [-6.71, 11.96, 40.15], [-8.2, 10.97, 37.96], [-8.26, 8.13, 37.96], [-9.51, 7.27, 35.78], [-6.71, 11.96, 35.78], [-8.11, 10.97, 33.53], [-8.25, 8.15, 33.64], [-9.41, 7.26, 31.42], [-6.66, 11.98, 31.33], [-8.58, 11.16, 29.41], [-8.32, 8.3, 29.32]], "relaxed_positions_A": [[-6.38, 11.77, 6.94], [-7.58, 9.02, 6.9], [-7.93, 10.71, 7.62], [-8.96, 12.43, 7.65], [-5.44, 7.72, 7.94], [-4.34, 10.11, 8.45], [-7.97, 4.48, 8.6], [-8.58, 6.35, 9.06], [-6.91, 10.83, 9.29], [-6.32, 7.47, 10.45], [-7.32, 4.65, 10.49], [-7.97, 6.46, 10.97], [-3.67, 8.14, 11.31], [-8.01, 10.63, 11.65], [-9.61, 5.73, 11.87], [-5.31, 7.42, 12.19], [-5.93, 9.25, 12.69], [-9.61, 13.77, 12.71], [-8.99, 10.35, 14.07], [-4.7, 7.5, 14.09], [-5.31, 9.33, 14.59], [-6.33, 11.02, 14.9], [-7.97, 6.12, 15.19], [-6.95, 8.6, 15.47], [-7.97, 10.29, 15.78], [-8.58, 12.12, 16.28], [-4.29, 9.27, 16.3], [-8.99, 5.85, 17.66], [-7.36, 10.37, 17.68], [-7.97, 12.2, 18.18], [-11.65, 6.52, 18.5], [-5.31, 9.0, 18.78], [-6.95, 4.1, 19.06], [-7.97, 5.79, 19.38], [-3.27, 7.62, 19.88], [-6.95, 12.14, 19.9], [-6.33, 8.73, 21.26], [-10.01, 13.24, 21.28], [-7.97, 7.71, 21.78], [-3.67, 9.39, 22.03], [-7.92, 11.84, 22.34], [-9.6, 6.96, 22.64], [-5.28, 8.67, 22.96], [-5.82, 10.53, 23.4], [-6.94, 7.68, 23.49], [-9.05, 11.66, 24.75], [-4.55, 8.82, 24.81], [-5.18, 10.64, 25.3], [-6.36, 12.28, 25.42], [-7.94, 7.31, 25.9], [-6.84, 9.83, 26.11], [-7.92, 11.43, 26.32], [-7.97, 12.54, 27.81], [-4.35, 10.73, 27.06], [-11.69, 11.77, 6.94], [0.39, 1.65, 6.9], [0.04, 3.34, 7.62], [-0.99, 5.06, 7.65], [-10.75, 7.72, 7.94], [-9.65, 10.11, 8.45], [-10.63, 11.86, 8.6], [2.05, 6.35, 9.06], [1.06, 3.46, 9.29], [-11.63, 7.47, 10.45], [-9.98, 12.02, 10.49], [-10.63, 13.83, 10.97], [-8.99, 8.14, 11.31], [-0.04, 3.26, 11.65], [1.02, 5.73, 11.87], [-10.63, 7.42, 12.19], [-11.24, 9.25, 12.69], [-1.64, 6.39, 12.71], [-1.02, 2.98, 14.07], [-10.01, 7.5, 14.09], [-10.63, 9.33, 14.59], [-11.65, 11.02, 14.9], [-10.63, 13.5, 15.19], [-12.26, 8.6, 15.47], [0.0, 2.92, 15.78], [-0.61, 4.75, 16.28], [-9.61, 9.27, 16.3], [1.64, 5.85, 17.66], [0.61, 3.0, 17.68], [0.0, 4.83, 18.18], [-1.02, 6.52, 18.5], [-10.63, 9.0, 18.78], [-9.61, 11.47, 19.06], [-10.63, 13.16, 19.38], [-8.58, 7.62, 19.88], [1.02, 4.77, 19.9], [-11.65, 8.73, 21.26], [-2.04, 5.87, 21.28], [0.0, 0.33, 21.78], [-9.0, 9.38, 22.1], [0.01, 4.52, 22.38], [1.03, 7.02, 22.73], [-10.63, 8.63, 22.96], [-11.26, 10.45, 23.45], [-12.28, 7.63, 23.5], [-1.04, 4.16, 24.82], [-10.05, 8.68, 24.84], [-10.65, 10.52, 25.34], [1.71, 4.88, 25.56], [2.42, 7.38, 25.89], [-12.33, 9.9, 26.24], [0.03, 4.3, 26.49], [-0.36, 6.08, 26.89], [-9.48, 10.34, 26.9], [-3.72, 4.4, 6.94], [-2.27, 9.02, 6.9], [-5.27, 3.34, 7.62], [-6.31, 5.06, 7.65], [-0.12, 7.72, 7.94], [-1.68, 2.74, 8.45], [-2.66, 4.48, 8.6], [-3.27, 6.35, 9.06], [-4.26, 3.46, 9.29], [-1.01, 7.47, 10.45], [-2.01, 4.65, 10.49], [-2.66, 6.46, 10.97], [-1.01, 0.77, 11.31], [-5.36, 3.26, 11.65], [-4.29, 5.73, 11.87], [0.0, 7.42, 12.19], [-3.27, 1.88, 12.69], [-6.95, 6.39, 12.71], [-3.68, 10.35, 14.07], [0.61, 7.5, 14.09], [-2.66, 1.96, 14.59], [-3.68, 3.65, 14.9], [-2.66, 6.12, 15.19], [-1.64, 8.6, 15.47], [-2.66, 10.29, 15.78], [-5.93, 4.75, 16.28], [-1.64, 1.9, 16.3], [-3.68, 5.85, 17.66], [-4.7, 3.0, 17.68], [-5.31, 4.83, 18.18], [-6.33, 6.52, 18.5], [-2.66, 1.63, 18.78], [-1.64, 4.1, 19.06], [-2.66, 5.79, 19.38], [2.04, 7.62, 19.88], [-4.29, 4.77, 19.9], [-1.02, 8.73, 21.26], [-7.36, 5.87, 21.28], [-2.66, 7.71, 21.78], [-1.02, 2.03, 22.11], [-5.33, 4.5, 22.36], [-4.29, 6.98, 22.64], [-0.02, 8.71, 23.0], [-3.3, 3.16, 23.52], [-1.64, 7.67, 23.5], [-6.26, 4.42, 24.86], [-2.15, 1.43, 24.95], [-2.72, 3.3, 25.44], [-3.6, 5.03, 25.81], [-2.5, 7.46, 26.05], [-4.35, 2.67, 26.34], [-5.36, 4.45, 26.68], [-5.77, 6.33, 26.99], [-1.61, 3.32, 27.18], [0.73, 3.33, 48.33], [-12.13, 8.21, 49.09], [2.45, 7.3, 46.79], [-10.9, 11.83, 46.65], [1.09, 3.57, 44.52], [-12.05, 8.26, 44.52], [2.4, 7.26, 42.33], [-10.95, 11.8, 42.33], [1.09, 3.57, 40.14], [-12.05, 8.26, 40.14], [2.4, 7.26, 37.95], [-10.95, 11.8, 37.95], [1.09, 3.57, 35.77], [-12.05, 8.26, 35.77], [2.4, 7.25, 33.61], [-10.87, 11.78, 33.61], [1.01, 3.55, 31.54], [-12.02, 8.23, 31.41], [1.91, 6.98, 30.01], [-11.37, 11.72, 29.21], [-1.93, 7.01, 48.33], [-1.5, 4.52, 49.09], [-2.86, 3.61, 46.79], [-0.28, 8.15, 46.65], [-1.57, 7.25, 44.52], [-1.42, 4.57, 44.52], [-2.92, 3.58, 42.33], [-0.32, 8.11, 42.33], [-1.57, 7.25, 40.14], [-1.42, 4.57, 40.14], [-2.92, 3.58, 37.95], [-0.32, 8.11, 37.95], [-1.57, 7.25, 35.77], [-1.42, 4.57, 35.77], [-2.98, 3.6, 33.6], [-0.31, 8.15, 33.62], [-1.6, 7.4, 31.43], [-1.39, 4.67, 31.53], [-2.39, 3.38, 29.32], [-0.44, 8.11, 29.21], [-4.59, 10.7, 48.33], [-4.16, 8.21, 49.09], [-5.52, 7.3, 46.79], [-5.59, 4.46, 46.65], [-4.23, 10.94, 44.52], [-4.08, 8.26, 44.52], [-5.57, 7.26, 42.33], [-5.63, 4.43, 42.33], [-4.23, 10.94, 40.14], [-4.08, 8.26, 40.14], [-5.57, 7.26, 37.95], [-5.63, 4.43, 37.95], [-4.23, 10.94, 35.77], [-4.08, 8.26, 35.77], [-5.53, 7.29, 33.51], [-5.68, 4.43, 33.55], [-4.23, 10.83, 31.36], [-4.15, 8.21, 31.2], [-5.89, 7.06, 29.15], [-5.08, 4.4, 29.56], [-9.9, 7.01, 48.33], [-6.81, 11.89, 49.09], [-8.18, 10.99, 46.79], [-8.25, 8.15, 46.65], [-9.54, 7.25, 44.52], [-6.74, 11.94, 44.52], [-8.23, 10.95, 42.33], [-8.29, 8.11, 42.33], [-9.54, 7.25, 40.14], [-6.74, 11.94, 40.14], [-8.23, 10.95, 37.95], [-8.29, 8.11, 37.95], [-9.54, 7.25, 35.77], [-6.74, 11.94, 35.77], [-8.13, 10.95, 33.53], [-8.25, 8.13, 33.63], [-9.41, 7.24, 31.43], [-6.69, 11.96, 31.32], [-8.61, 11.1, 29.43], [-8.39, 8.26, 29.29]], "largest_force_eV_per_A": 0.042}, "notes_on_the_results": {"warnings": ["The joined cell has rearranged, moving an atom of O in BaSb₂O₆ by 1.3 Å, and another search could end elsewhere."]}, "run_times": ["structure search with the learned potential PET-MAD and D3 (242 atoms): 908 s on 16 vCPUs (Intel Xeon).", "r²SCAN+rVV10 potentials and edges of a bulk crystal in our DFT code, 2 runs (4 to 9 atoms): 5 s each on 16 vCPUs (AMD EPYC).", "HSE06 band edges of a bulk crystal in our DFT code, 2 runs (4 to 9 atoms): 8 s each on 16 vCPUs (AMD EPYC).", "r²SCAN+rVV10 relaxation of a slab in our DFT code, 5 runs (80 to 242 atoms): 59 to 1,930 s each on 16 vCPUs (AMD EPYC, Intel Xeon).", "r²SCAN+rVV10 single point of a slab in our DFT code, 2 runs (242 atoms): 405 to 476 s each on 60 vCPUs (Intel Xeon).", "r²SCAN+rVV10 single point of a slab in our DFT code, 3 runs (80 to 162 atoms): 108 to 182 s each on 16 vCPUs (AMD EPYC, Intel Xeon)."]}